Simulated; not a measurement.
{"formula": "ScPd2Si2", "space_group": "P4/nmm", "property": "plasma frequency and Fermi velocity", "method": {"name": "r²SCAN", "program": "The DFT code and BoltzTraP2 26.3.1", "known_error": "In our tests on 28 metals, its plasma frequencies missed the measured ones by 13% in the median and were mostly too high, most of all in the magnets Fe and FeSn, at 1.7 and 2.6 times the measured."}, "notes": ["BoltzTraP2 interpolated the bands from 315 irreducible k-points. The sums over the Fermi surface are at 300 K, without spin–orbit coupling. The plasma frequency is Drude's, unscreened. All electrons are taken to have one mean free path λ, which isn't calculated. Correlations that make electrons heavier are left out."], "values": {"plasma_frequency_eV": 4.76, "rms_fermi_velocity_1e5_m_per_s": 5.29, "resistivity_times_mean_free_path_1e-16_ohm_m2": 12.3, "lowest_plasma_frequency_eV": 4.52, "highest_plasma_frequency_eV": 4.87, "resistivity_times_mean_free_path_along_best_axis_1e-16_ohm_m2": 11.2, "resistivity_times_mean_free_path_along_worst_axis_1e-16_ohm_m2": 15.2}, "structure": {"origin_choice": 2, "cell": {"a": 3.948, "c": 10.335}, "sites": [["Sc", "2c", 0.25, 0.25, 0.2426], ["Pd", "2a", 0.75, 0.25, 0], ["Pd", "2c", 0.25, 0.25, 0.6351], ["Si", "2b", 0.75, 0.25, 0.5], ["Si", "2c", 0.25, 0.25, 0.8614]], "relaxed_in": "r²SCAN", "starting_structure": "a guess, made by putting other elements into a known structure and scaling its cell"}, "ground_state": {"method": "r²SCAN", "program": "dft", "energy_above_hull_meV_per_atom": 66, "magnetic_order": "none"}, "notes_on_the_results": {"notes": ["The plasma frequency is 4.87 eV in the ab plane and 4.52 along c, with a root mean square of 4.76. On their own k-mesh, these sums have 0.50 states per eV and atom at the Fermi level.", "The resistivity times λ is 11.2 × 10⁻¹⁶ Ω m² in the ab plane and 15.2 along c, with a harmonic mean of 12.3.", "The remaining notes are on the crystal's structure and ground state.", "The crystal lies 66 meV per atom above another structure of this formula, one built by analogy with a form of LuPd₂Si₂, in space group I4/mmm."]}, "run_times": {"this_property": ["r²SCAN single point with band energies (10 atoms, 294 k-points, bands at 56 k-points): 20 s on 4 vCPUs (Intel Xeon).", "r²SCAN single point with band energies, 4 runs (10 atoms, 294 k-points): from 8 s (bands at 315 k-points) to 22 s (bands at 320 k-points) on 16 vCPUs, summing to 57 s.", "BoltzTraP2, band interpolation and Boltzmann transport, 3 runs (10 atoms, 6 bands): from 5 s (56 irreducible k-points) to 6 s (315 irreducible k-points) on 4 vCPUs (Intel Xeon), summing to 16 s.", "Together these used 18 vCPU-minutes."]}}